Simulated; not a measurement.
{"property": "segregation of a dopant, solute or vacancy to a planar fault", "host": "AlN", "host_structure": "wurtzite", "fault": "prismatic stacking fault on (1 1 -2 0), with a shift of 1/2[1 -1 0 1]", "guest": "interstitial Li, at a charge of +1", "series": ["Interstitials at the prismatic stacking fault on (1 1 -2 0), with a shift of 1/2[1 -1 0 1] in wurtzite AlN"], "definition": "A segregation energy is that of the cell with the guest at a site, less that with it at the reference, 11.8 Å from the fault's middle. A negative one means that the fault binds the guest. The cell has a uniform background of opposite charge, and no free carriers. The record is for this charge alone, which needn't be the stable one.", "method": "r²SCAN, with plane waves and PAW, in a fixed periodic cell of 240 sites, in which the faults lie 23 Å apart and the guest 10.0 Å from its images. The learned potential PET-MAD, which knows no charge, relaxed 51 starts, in the empty spheres and bonds near the fault and far from it. r²SCAN relaxed every atom from 24 starts, among them the potential's lowest forms, shaken and without symmetry. The plane waves faded out smoothly about a cutoff of 510 eV, with Gaussian smearing of 0.01 eV, and energies are taken to zero width. The k-mesh was 2×2×1, shifted off Γ. The DFT code's search for lower electronic states ran on each final structure, and included magnetic ones. HSE06 and PBEsol repeated the main sites as single points on r²SCAN's structures, at 480 and 480 eV. The structures were scaled by 1.002 for PBEsol, which brings the pure host to that functional's own volume. There is no spin–orbit coupling, and no vibration or temperature. Neighbours are listed out to 2.30 Å, or to 1.22 times the nearest one's distance if that is more.", "known_errors": "No segregation energy has been checked against a measurement. Wider or longer cells moved ten guests' energies by 0.003 eV (3%) on average, and at most by 0.019. A search with about three times the starts, and harder shakes, changed one of 32 cases drawn at random by over 0.01 eV: an interstitial H, by 0.08. None of those guests had a lone pair.", "segregation_energy_on_the_lowest_site_found_in_the_fault's_own_layers_eV": {"r2SCAN": -1.143, "HSE06": -1.097, "PBEsol": -1.11}, "agreement": "The methods agree on the sign. They span 0.046, or 4% of their mean size.", "sites": [{"height_ang": 0.0, "segregation_energy_eV": {"r2SCAN": -1.143, "HSE06": -1.097, "PBEsol": -1.11}, "r2SCAN": {"neighbours_ang": "2 N at 2.027, 2 Al at 2.450", "bader_charge_e": 0.87, "gap_on_a_mesh_that_misses_the_band_edges_eV": 5.04}}, {"height_ang": -1.63, "segregation_energy_eV": {"r2SCAN": 0.682}, "r2SCAN": {"neighbours_ang": "1 N at 1.874, 1 N at 1.977, 1 N at 2.293", "bader_charge_e": 0.86, "gap_on_a_mesh_that_misses_the_band_edges_eV": 4.81}}, {"height_ang": 2.42, "segregation_energy_eV": {"r2SCAN": -0.043}, "r2SCAN": {"neighbours_ang": "2 N at 1.922, 1 N at 1.929, 2 Al at 2.234, 1 Al at 2.239", "bader_charge_e": 0.84, "gap_on_a_mesh_that_misses_the_band_edges_eV": 4.98}}, {"height_ang": -3.99, "segregation_energy_eV": {"r2SCAN": 0.028}, "r2SCAN": {"neighbours_ang": "2 N at 1.915, 1 N at 1.928, 2 Al at 2.230, 1 Al at 2.243", "bader_charge_e": 0.84, "gap_on_a_mesh_that_misses_the_band_edges_eV": 5.08}}, {"height_ang": 5.54, "segregation_energy_eV": {"r2SCAN": 0.01}, "r2SCAN": {"neighbours_ang": "2 N at 1.921, 1 N at 1.925, 2 Al at 2.234, 1 Al at 2.239", "bader_charge_e": 0.84, "gap_on_a_mesh_that_misses_the_band_edges_eV": 5.11}}, {"height_ang": 10.19, "segregation_energy_eV": {"r2SCAN": 0.001}, "r2SCAN": {"neighbours_ang": "3 N at 1.922, 3 Al at 2.236", "bader_charge_e": 0.84, "gap_on_a_mesh_that_misses_the_band_edges_eV": 5.18}}, {"height_ang": 11.75, "role": "the reference", "stands_at_eV": 0.0, "r2SCAN": {"neighbours_ang": "3 N at 1.922, 3 Al at 2.236", "bader_charge_e": 0.84, "gap_on_a_mesh_that_misses_the_band_edges_eV": 5.2}}], "clean_fault_r2SCAN": {"energy_mJ_per_m2": 1136, "expansion_along_the_normal_ang": 0.19, "volume_for_each_site_ang3": 10.49}, "perfect_crystal_r2SCAN": {"space_group": "P6_3mc (186)", "unstrained_cell_to_which_the_indices_refer": {"a_ang": 3.107, "b_ang": 3.107, "c_ang": 4.979, "alpha": 90.0, "beta": 90.0, "gamma": 120.0}, "bulk_modulus_at_fixed_shape_and_sites_GPa": 211, "unstrained_gap_eV": 4.91}, "structures_r2SCAN": {"about": "The atoms are those nearest the guest, in Å from it, with z along the fault's normal.", "cell_ang": [[9.958, 0.0, 0.0], [0.0, 10.763, 0.0], [-2.489, 0.0, 23.493]], "at_a_height_of_0.0_ang": ["Li 0.000 0.000 0.000", "N -0.716 1.691 -0.859", "N -0.716 -1.694 0.853", "Al 1.212 1.897 -0.968", "Al 1.212 -1.901 0.961", "Al -1.392 1.888 0.951", "Al -1.391 -1.890 -0.958", "N 1.722 1.702 0.861", "N 1.722 -1.705 -0.868", "N -0.738 0.905 2.389", "N -0.738 -0.908 -2.397", "Al 1.166 0.878 2.436", "Al 1.165 -0.881 -2.442", "Al -1.351 -0.881 2.420", "Al -1.350 0.877 -2.426", "N 1.744 -0.916 2.433", "N 1.744 0.913 -2.440"], "at_the_reference": ["Li 0.000 0.000 0.000", "N -0.775 -1.759 0.000", "N -0.775 0.880 1.523", "N -0.775 0.880 -1.523", "Al 1.181 -1.899 0.000", "Al 1.182 0.945 -1.647", "Al 1.182 0.945 1.647", "Al -1.444 1.861 0.000", "Al -1.444 -0.931 1.615", "Al -1.444 -0.931 -1.615", "N 1.669 1.767 0.000", "N 1.669 -0.890 1.535", "N 1.669 -0.890 -1.535"]}, "run_times": ["r²SCAN relaxation of the perfect crystal, in the DFT code (4 atoms): 10 s on 8 vCPUs (AMD EPYC).", "a search of a boundary's structures on the learned potential PET-MAD (60 atoms): 63 s on 16 vCPUs (AMD EPYC).", "r²SCAN relaxation of a fault, with single points of it and of the perfect crystal, in the DFT code (60 atoms): 410 s on 16 vCPUs (AMD EPYC).", "a search of a guest's sites and forms on the learned potential PET-MAD (240 atoms): 387 s on 16 vCPUs (Intel Xeon).", "r²SCAN runs of the wide cell without a guest, in the DFT code, 2 runs (240 atoms): 23 to 88 s each on 16 vCPUs (AMD EPYC).", "r²SCAN relaxation and single point of a guest at one site, in the DFT code, 24 runs (241 atoms): 151 to 633 s each on 16 vCPUs (AMD EPYC, Intel Xeon).", "HSE06 single points on r²SCAN's structures, in the DFT code (241 atoms): 708 s on 32 vCPUs (Intel Xeon).", "PBEsol search for the perfect crystal's volume, in the DFT code (4 atoms): 4 s on 8 vCPUs (AMD EPYC).", "PBEsol single points on r²SCAN's structures, in the DFT code, 2 runs (241 atoms): 85 to 107 s each on 16 vCPUs (AMD EPYC, Intel Xeon)."]}